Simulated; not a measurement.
{"title": "Diffusion of Be through Ta₂C, as an interstitial", "series": ["Be in conducting carbides, between the sites", "Guests in Ta₂C, between the sites"], "method": "Plane-wave PAW DFT in our DFT code, in a neutral periodic cell of the ideal crystal, of fixed size, at 0 K, with no zero-point energy or spin–orbit coupling. The learned potentials PET-MAD-S 1.6 and PET-OMat-S 1.0 proposed starting structures, and give none of the values. r²SCAN relaxed them with quicker settings: a 2×2×2 k-mesh, a smearing of 0.2 eV, coarser grids, larger cores for a host's late metals, and plane waves that fade out around 390 eV. r²SCAN's energies are single points at those structures, on a 6×6×6 mesh (interpolated from a coarser one) with that cutoff at 390 eV and a search for lower electronic and magnetic states, and are extrapolated from a smearing of 0.1 eV to none. PBEsol, RPBE and optB86b-vdW gave single points on the coarse mesh, with spin only where r²SCAN has moments and with those structures stretched to each one's own lattice, and take r²SCAN's correction for the mesh. Tantalum has 13 valence electrons.", "search": "As the barrier was high, each potential led a search of its own. In the one that is kept, the potential found 10 forms and tried 55 paths between them. Over both, r²SCAN made 38 relaxations, screened the saddles that could matter by single points, and made 11 climbing-image elastic bands, from bent starts. No saddle's vibrations were calculated. The search lets the guest push out a host atom that stays near, but adds no other defect to the ideal crystal. This is diffusion through the perfect lattice, while in a real film grain boundaries are often much faster.", "definitions": "The migration barrier is the highest saddle of the lowest path found on which the guest can travel without end, over the defect's lowest form. The highest saddle over the guest's own element is the solution energy plus the barrier. The guest comes from hexagonal close-packed Be. The host's formation energy takes its carbon from diamond. A relaxation volume is by how much the defect would swell the crystal at a fixed shape (which the bulk modulus also assumes), and directions are on the conventional cell's three axes.", "known_errors": "Interstitials' barriers in compounds haven't been checked against measurements. In tests, a final mesh 1.6 times as dense moved 9 barriers by 0.01 eV on average (0.4% of their size, and 0.03 eV at most), and 21 vacancies' formation energies by 0.03 eV on average (1.4% of their size, and 0.13 eV at most). Cells of twice the size moved 14 barriers by 0.09 eV on average (3.0% of their size, and 0.39 eV at most), and 12 vacancies' formation energies by 0.07 eV on average (2.3% of their size, and 0.29 eV at most). VASP in our DFT code's place moved 7 barriers by 0.01 eV on average (0.3% of their size, and 0.02 eV at most), and 4 vacancies' formation energies by 0.01 eV on average (0.3% of their size, and 0.02 eV at most). The search can miss a lower path or form. Of 53 routes that a test searched again, twice as hard and with other potentials, 4 ended with a saddle or a resting form over 0.1 eV lower, and 2 with one that much higher, by up to 23% of the barrier. ", "host": {"name": "Ta₂C", "structure": "anti-CdI₂ type", "space_group": "P-3m1 (164)", "r²SCAN lattice constants, Å": [3.11, 3.11, 4.942], "r²SCAN bulk modulus, GPa": 270, "supercell": "108 sites, at least 11.85 Å from their images", "formation energy, eV per atom": {"r²SCAN": -0.73, "PBEsol": -0.67, "RPBE": -0.66, "optB86b-vdW": -0.66}, "r²SCAN mean Bader charges, e": {"Ta": 1.0, "C": -2.01}, "r²SCAN chemical potentials, in eV from the pure elements'": {"Ta-rich": {"Ta": 0.0, "C": -2.19}, "C-rich": {"Ta": -1.1, "C": 0.0}}}, "values": {"migration barrier, eV": {"r²SCAN": 3.3, "PBEsol": 3.33, "RPBE": 3.22, "optB86b-vdW": 3.2}, "solution energy, eV": {"r²SCAN": 1.93, "PBEsol": 1.62, "RPBE": 1.71, "optB86b-vdW": 1.7}, "highest saddle over the guest's own element, eV": {"r²SCAN": 5.22, "PBEsol": 4.95, "RPBE": 4.92, "optB86b-vdW": 4.9}, "directions": "That barrier is for travel within the (0 0 1) plane or any equivalent.", "migration barrier in all three dimensions (an upper bound), eV": {"r²SCAN": 4.39, "PBEsol": 4.49, "RPBE": 4.31, "optB86b-vdW": 4.3}, "agreement": "r²SCAN, PBEsol, RPBE and optB86b-vdW put the migration barrier from 3.20 to 3.33 eV, a spread of 4% of r²SCAN's value."}, "rates": {"about": "Each is log₁₀ of a rate in s⁻¹, as ν exp(−E/kT) with that functional's energy. ν is 17 THz, the frequency in a sine-shaped well of the limiting hop's r²SCAN height, length and mass. That leaves out the entropy and the number of equivalent hops, which can add two or more decades, and an error of 0.1 eV is 0.75 decades at 400 °C.", "one interstitial's passages over the highest saddle": {"100 °C": {"r²SCAN": -31.3, "PBEsol": -31.8, "RPBE": -30.2, "optB86b-vdW": -30.0}, "400 °C": {"r²SCAN": -11.5, "PBEsol": -11.7, "RPBE": -10.9, "optB86b-vdW": -10.7}, "800 °C": {"r²SCAN": -2.3, "PBEsol": -2.4, "RPBE": -1.9, "optB86b-vdW": -1.8}}}, "the lowest form, in r²SCAN": {"form": "The guest lies off the sites, 2.17 Å from the nearest.", "guest's nearest atoms' distances, Å": {"Ta": [2.26, 2.26, 2.26, 2.26, 2.26, 2.26], "C": [2.5, 2.51]}, "guest's Bader charge, e": -0.2, "guest's Bader volume, Å³": 7.4, "guest's moment, μB": 0.0, "relaxation volume, Å³": 8.4, "atoms around the guest (x y z from it, Å)": "Ta 0.00 1.86 -1.29; Ta -1.61 0.93 1.29; Ta -1.61 -0.93 -1.29; Ta 1.61 0.93 1.29; Ta 0.00 -1.86 1.29; Ta 1.61 -0.93 -1.29; C 0.00 0.00 -2.50; C 0.00 0.00 2.51"}, "the highest saddle, in r²SCAN": {"on a hop in which": "the guest moves 2.52 Å", "guest's nearest atoms' distances, Å": {"C": [1.73, 2.19, 2.2], "Ta": [2.08, 2.08, 2.22]}, "guest's Bader charge, e": 0.91, "guest's Bader volume, Å³": 3.9, "guest's moment, μB": 0.0, "relaxation volume, Å³": 9.5, "atoms around the guest (x y z from it, Å)": "C 1.24 -0.71 -0.97; Ta -0.43 -2.01 0.30; Ta 1.52 1.38 0.30; C -1.80 -0.76 -0.99; C -0.24 1.95 -0.99; Ta -1.91 1.11 0.24; Ta -0.27 0.16 -2.32; Ta -0.25 0.15 2.62; Ta 2.78 -1.60 0.23"}, "path": {"about": "Energies here are r²SCAN's with the quicker settings, over form A, which is the lowest with the final ones. These hops can be repeated without end, and each round advances the guest by 2.69 Å along [1 2 0] on average.", "forms": {"A": {"energy, eV": 0.0, "form": "The guest lies off the sites, 2.17 Å from the nearest."}, "B": {"energy, eV": 3.08, "form": "The guest lies off the sites, 1.88 Å from the nearest."}}, "hops": [{"from": "A", "to": "B", "in which": "the guest moves 2.52 Å", "top, eV": 3.33}, {"from": "B", "to": "A", "in which": "the guest moves 2.52 Å", "top, eV": 3.33}]}, "run_times": ["r²SCAN relaxation of the perfect supercell, in our DFT code (108 atoms): 64 s on 16 vCPUs (AMD EPYC).", "r²SCAN single points at the full cutoff, on the fine mesh with a search for lower electronic states, and on the coarse mesh, in our DFT code (108 atoms): 641 s on 16 vCPUs (AMD EPYC).", "single points in PBEsol, RPBE, optB86b-vdW, in our DFT code (108 atoms): 114 s on 8 vCPUs (AMD EPYC).", "relaxations of a reference crystal or molecule in each functional, in our DFT code, 8 runs (1 to 8 atoms): 4 to 23 s each on 8 vCPUs (AMD EPYC).", "a search for forms and paths with the learned potential PET-OMat-S 1.0, which only proposes structures, 2 runs (109 atoms): 496 to 592 s each on 8 vCPUs (Intel Xeon).", "a stretch of the search for the lowest path, which is many r²SCAN relaxations and elastic bands, in our DFT code, 2 runs (109 atoms): 94 to 225 s each on one H100.", "a search for forms and paths with the learned potential PET-MAD-S 1.6, which only proposes structures (109 atoms): 2,459 s on 8 vCPUs (AMD EPYC).", "r²SCAN single points at the full cutoff, on the fine mesh with a search for lower electronic states, and on the coarse mesh, in our DFT code, 3 runs (109 atoms): 28 to 30 s each on one H100.", "single points in PBEsol, RPBE, optB86b-vdW, in our DFT code (109 atoms): 31 s on one H100."]}